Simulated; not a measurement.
{"film": "amorphous In–Zn oxide (In:Zn = 1:3)", "defect": "an added H₂ molecule", "series": "H₂ molecules in amorphous In–Zn oxide (In:Zn = 1:3), from site to site", "method": "Plane-wave PAW DFT in our DFT code, at the one k-point (¼, ¼, ¼) and at the film's own fixed lattice. r²SCAN found the structures, with the middle of a smooth cutoff at 330 eV in the searches and then at 540 eV. HSE06, DD-PBE0 and HISS are single points at those structures, at 510 eV. DD-PBE0 has 1/ε∞ = 0.252 of exact exchange, by the film's calculated ε∞, and HISS is a double range-separated hybrid. An even number of electrons was relaxed without spin, and then tested for a lower magnetic state in r²SCAN, but in the hybrids only at saddles with a narrow gap. \"HSE06, relaxed\" is no single point, but has each structure converged again in HSE06. At each charge DFT relaxed starting structures about the site, and for a full shell that stayed there a learned potential proposed more. The lowest form at the site was taken, which needn't be the lowest in the cell. Where hops were searched, it then settled, step by step, into any lower minimum that it reaches with its electrons kept, either over less than 0.2 eV or, if that minimum is no hop away, by a way no higher than its lowest hop. Values are for the settled form unless they say otherwise. Only intact H₂ was searched, and a split pair may lie lower. Its turning is treated as a harmonic vibration, which is crude in a wide void. A hop moves an O or H by over 1.5 Å to another site, or changes what an H is bonded to. It keeps any trapped electrons at every minimum and saddle on its way, and in r²SCAN has a barrier back of at least 0.15 eV. Its barrier is r²SCAN's highest saddle over the start, with no zero-point energy or correction for images. Where it has several, those within 0.1 eV of that one were tested too, and some lower ones, as where its prefactor is large. Its rate adds the waiting time over any of them that lengthens the wait by a quarter or more in some method. An untested one may still be the slowest. A rate is along that one way, and counts no time in any minimum but the start. A hop's end may fall further. A single hop may be undone, so these aren't the activation energies of diffusion. Climbing-image nudged elastic bands (NEBs) ran towards the likeliest neighbouring minima. A saddle was sought at each hump, and any that converged was relaxed down both sides, until saddles, or NEBs with no hump, joined the two ends, or a few rounds had run. The lowest hops found are given, with each sort of end in turn. Rates are from harmonic transition-state theory with quantum modes and no thermal expansion, times Skodje and Truhlar's tunnelling factor for a parabolic barrier. A prefactor is one saddle's rate divided by exp(−barrier/kT), so it includes the zero-point energy, which the barrier leaves out. Every method's rate has r²SCAN's prefactor, in which any other mode within 15 cm⁻¹ of zero counts as 15. The modes are the whole cell's, at the lower cutoff. Structures and charges are r²SCAN's. In, Ga and Zn count as bonded to O within 2.65, 2.35 and 2.5 Å, and to H within 2.45, 2.2 and 2.25. A bond to O is broken or made if it passes that by 0.15 Å on both sides. Coordinates are in Å from the O, the vacant site, the H or the middle of two H.", "film's_making": "The film is modelled by 7 cubic, periodic and stoichiometric cells of 153 atoms, with no surface and no hydrogen of their own. A learned potential cooled each from a melt, at 30 K/ps from 1,900 to 700 K, at no pressure. Most compositions were cooled more slowly, but those like this one then tend to crystallise. 3 more of this film's cells were dropped for beginning to crystallise. r²SCAN relaxed the cells to zero pressure, though a cube keeps a shear stress of about 1 GPa, and aged them: it put a vacancy (neutral, and +2) or a proton at each O, or a hydride beside each metal atom, relaxed, undid that and relaxed again, and kept any form that was over 0.04 eV lower with no O–O or metal–metal bond. A wider search can still find lower ones. A sputtered or ALD film isn't made so, and its structure may differ.", "known_errors": "At 34 sites r²SCAN's search was repeated with twice the effort and another seed. Of their 50 lowest barriers, 37 stayed within 0.05 eV. The rest moved by a median of 24%, and three several-fold, mostly as the defect began in another form. At the full cutoff and with opposite finite differences, 12 hops' r²SCAN prefactors moved by 0.08 of a decade (root mean square; 20%), but the harmonic approximation itself wasn't tested. Converged again in cells eight times as large, in r²SCAN at the lower cutoff, 61 barriers moved by 0.10 eV (root mean square; 12% of their mean), and most where the defect rearranges the film widely. Nine more had saddles whose filled level lay over r²SCAN's conduction edge or within 0.3 eV of it, and at least four of those ionised. Even with their electrons kept at the defect, the nine fell by 25% on average (17% in HSE06 at those structures), and two by over 75%. At the same structures, 31 r²SCAN barriers differed in VASP by 0.05 eV (root mean square; 6%). Against the RPA at the same structures, 36 barriers of defects with H were on average 12% lower in r²SCAN, and 7 to 8% in HSE06 and DD-PBE0, while HISS's scattered by 12%. For 24 of bare vacancies, the root mean square difference was 5% in HSE06 and DD-PBE0, 10% in r²SCAN and 14% in HISS.", "lab_check": "We found no measured barrier or rate that is known to be this defect's, so these values are unchecked. Models of films' anneals and transistors' drift that were built on like calculations have missed their tests against measurements.", "cell": {"atoms": "In18 Zn54 O81", "side_Å": 12.35, "film's_density_g/cm³": 6.03}, "site": "cell 1, site 149, an O that was chosen beside its cell's widest void", "charges": [{"charge": "0", "start": {"hydrogen_is": "one H on metal and a hydroxyl", "hydrogen": [{"nearest_O_Å": 0.977, "next_O_Å": 1.96, "between_those_O_Å": 2.9, "nearest_O's_metals": "Zn at 2.03 Å (5 O), In at 2.23 Å (5 O)", "other_H_Å": 3.594, "Bader_charge_e": 0.58}, {"nearest_O_Å": 2.563, "its_metals": "Zn at 1.63 Å (3 O), Zn at 1.73 Å (4 O)", "other_H_Å": 3.594, "Bader_charge_e": -0.43}]}, "search": "99 relaxations at neighbouring places, 57 NEBs and 66 saddles", "ionising": "It can give electrons to the conduction band, as it becomes two hydroxyls. In r²SCAN the lowest such way found has its top 0.72 eV over the start. That is only an upper bound, and has no rate, since the band lies well over its true edge at this k-point.", "hops": [{"hop": "from one H on metal and a hydroxyl to H₂", "saddles_on_the_way": 4, "at_the_highest": "a rearrangement on the way", "H_moves_Å": [4.09, 0.77], "film's_change": {"furthest_move": "Zn by 1.32 Å", "move_over_0.5_Å": "4 Zn and 2 O", "bonds_broken": "1 In–O and 2 Zn–O", "bonds_made": "1 In–O and 4 Zn–O"}, "saddle": {"its_unstable_mode_moves_most": "O", "hydrogen": [{"nearest_O_Å": 0.963, "next_O_Å": 2.07, "between_those_O_Å": 2.88, "nearest_O's_metals": "Zn at 1.98 Å (5 O), In at 2.12 Å (5 O)", "other_H_Å": 3.1, "Bader_charge_e": 0.58}, {"nearest_O_Å": 2.691, "its_metals": "Zn at 1.68 Å (3 O), Zn at 1.91 Å (4 O)", "other_H_Å": 3.1, "Bader_charge_e": -0.43}], "moving_O's_metals": "Zn at 1.98 Å (5 O), In at 2.12 Å (5 O)", "atoms_within_3.5_Å_of_the_moving_O_xyz": "O 0.00 0.00 0.00; H 0.38 -0.50 0.73; Zn -1.66 1.06 -0.22; In 0.76 0.16 -1.97; O -0.22 2.01 -1.55; H -1.39 -1.79 -1.46; Zn 1.16 2.56 -0.27; O 2.13 -1.44 1.30; Zn 2.27 -1.97 -0.51; Zn 2.35 0.39 1.90; O 2.74 1.55 0.27; O 0.80 0.37 3.09; O 1.24 -2.09 -2.13; O -3.12 0.09 0.88; Zn -0.97 -3.10 -0.50; O 0.42 3.14 1.48", "imaginary_wavenumber_cm⁻¹": 199}, "end": {"hydrogen_is": "H₂", "hydrogen": [{"nearest_O_Å": 2.349, "its_metals": "Zn at 2.22 Å (4 O)", "other_H_Å": 0.751, "Bader_charge_e": -0.06}, {"nearest_O_Å": 2.109, "other_H_Å": 0.751, "Bader_charge_e": 0.04}]}, "end_over_the_start_eV": {"r²SCAN": 0.26, "HSE06": 0.3, "DD-PBE0": 0.3, "HISS": 0.28, "HSE06, relaxed": 0.3}, "barrier_eV": {"r²SCAN": 0.42, "HSE06": 0.42, "DD-PBE0": 0.42, "HISS": 0.46, "HSE06, relaxed": 0.42}, "barrier's_range_across_methods": {"eV": 0.05, "percent_of_their_mean": 11}, "zero-point_change_eV": -0.1, "other_saddles_that_slow_it": [{"over_r²SCAN's_highest_eV": {"r²SCAN": -0.02, "HSE06": 0.01, "DD-PBE0": 0.02, "HISS": -0.07}, "imaginary_wavenumber_cm⁻¹": 389, "zero-point_change_eV": -0.08, "prefactor_THz": {"100 °C": 58.0, "250 °C": 30.0, "400 °C": 21.0}}, {"over_r²SCAN's_highest_eV": {"r²SCAN": -0.17, "HSE06": -0.2, "DD-PBE0": -0.2, "HISS": -0.25}, "imaginary_wavenumber_cm⁻¹": 44, "zero-point_change_eV": -0.03, "prefactor_THz": {"100 °C": 80.0, "250 °C": 77.0, "400 °C": 75.0}}], "rates": {"100 °C": {"prefactor_THz": 1000.0, "log10_of_the_rate_per_second": {"r²SCAN": 8.4, "HSE06": 7.8, "DD-PBE0": 7.8, "HISS": 8.2, "HSE06, relaxed": 7.9}, "range_in_decades": 0.6, "H's_rate_over_D's": 2.3}, "250 °C": {"prefactor_THz": 670.0, "log10_of_the_rate_per_second": {"r²SCAN": 9.6, "HSE06": 9.2, "DD-PBE0": 9.2, "HISS": 9.6, "HSE06, relaxed": 9.3}, "range_in_decades": 0.4, "H's_rate_over_D's": 1.9}, "400 °C": {"prefactor_THz": 560.0, "log10_of_the_rate_per_second": {"r²SCAN": 10.3, "HSE06": 10.0, "DD-PBE0": 10.0, "HISS": 10.3, "HSE06, relaxed": 10.1}, "range_in_decades": 0.3, "H's_rate_over_D's": 1.7}}, "notes": ["Its rates, and H's over D's (in r²SCAN), count the other saddles given too, while the barrier and the prefactor beside them are those of r²SCAN's highest alone. A height over it is from single points at both saddles, as the search left them, with spin tested only at a narrow gap. Relaxed HSE06 takes HSE06's."]}, {"hop": "the proton moves to another O", "saddles_on_the_way": 3, "at_the_highest": "a rearrangement on the way", "places_move,_whichever_atoms_take_them,_by_Å": {"the hydroxyl's O": 2.58, "the proton": 1.54, "the hydride": 0.43}, "film's_change": {"furthest_move": "Zn by 1.32 Å", "move_over_0.5_Å": "4 Zn, 3 O and 1 In", "bonds_broken": "3 In–O and 4 Zn–O", "bonds_made": "2 In–O and 4 Zn–O"}, "saddle": {"its_unstable_mode_moves_most": "Zn", "hydrogen": [{"nearest_O_Å": 0.996, "next_O_Å": 1.7, "between_those_O_Å": 2.59, "nearest_O's_metals": "Zn at 1.96 Å (4 O), Zn at 2.06 Å (5 O), Zn at 2.06 Å (4 O)", "other_H_Å": 4.091, "Bader_charge_e": 0.61}, {"nearest_O_Å": 2.522, "its_metals": "Zn at 1.62 Å (3 O), Zn at 1.77 Å (4 O)", "other_H_Å": 4.091, "Bader_charge_e": -0.42}], "atoms_within_3.5_Å_of_the_moving_H_xyz": "H 0.00 0.00 0.00; O 0.42 0.06 0.90; O 0.14 -0.53 -1.61; Zn 2.14 -0.18 -0.20; Zn -0.96 -0.77 2.19; Zn -1.55 0.48 -1.92; Zn 0.90 1.86 1.49; O 0.56 2.80 -0.20; O -1.12 -2.46 1.25; O 2.38 -2.06 -0.30; O -3.04 -0.44 -0.82; Zn 1.18 2.24 -1.97; O -2.48 0.42 2.00; In 0.95 -2.88 1.07; Zn -2.50 -2.14 -0.16; O 2.76 1.13 -1.50; O -2.27 2.20 -1.11; Zn -3.16 1.24 0.31", "imaginary_wavenumber_cm⁻¹": 96}, "end": {"hydrogen_is": "one H on metal and a hydroxyl", "hydrogen": [{"nearest_O_Å": 0.97, "next_O_Å": 2.54, "between_those_O_Å": 2.82, "nearest_O's_metals": "Zn at 1.97 Å (4 O), Zn at 2.02 Å (4 O), Zn at 2.06 Å (4 O)", "other_H_Å": 4.967, "Bader_charge_e": 0.56}, {"nearest_O_Å": 2.495, "its_metals": "Zn at 1.63 Å (3 O), Zn at 1.71 Å (4 O)", "other_H_Å": 4.967, "Bader_charge_e": -0.43}]}, "end_over_the_start_eV": {"r²SCAN": 0.36, "HSE06": 0.29, "DD-PBE0": 0.29, "HISS": 0.2, "HSE06, relaxed": 0.29}, "barrier's_range_across_methods": {"eV": 0.06, "percent_of_their_mean": 9}, "zero-point_change_eV": -0.03, "rates": {"100 °C": {"prefactor_THz": 800.0, "log10_of_the_rate_per_second": {"r²SCAN": 5.6, "HSE06": 6.3, "DD-PBE0": 6.2, "HISS": 6.0, "HSE06, relaxed": 6.4}, "range_in_decades": 0.8, "H's_rate_over_D's": 1.1}, "250 °C": {"prefactor_THz": 710.0, "log10_of_the_rate_per_second": {"r²SCAN": 8.3, "HSE06": 8.7, "DD-PBE0": 8.7, "HISS": 8.5, "HSE06, relaxed": 8.8}, "range_in_decades": 0.5, "H's_rate_over_D's": 1.1}, "400 °C": {"prefactor_THz": 670.0, "log10_of_the_rate_per_second": {"r²SCAN": 9.7, "HSE06": 10.0, "DD-PBE0": 10.0, "HISS": 9.9, "HSE06, relaxed": 10.1}, "range_in_decades": 0.4, "H's_rate_over_D's": 1.1}}}]}], "note_on_the_runs": "A run of rough relaxations has up to four, with the time of all and the steps of the longest.", "run_times": ["rough r²SCAN relaxations of a search, in our DFT code, 27 runs (155 atoms): 109 to 780 s each on 8 vCPUs (AMD EPYC).", "rough r²SCAN bands, with their saddles and descents, in our DFT code, 57 runs (155 atoms): 101 to 2,187 s each on 8 vCPUs (AMD EPYC).", "r²SCAN saddle search and single point, in our DFT code, 3 runs (155 atoms): 171 to 306 s each on 8 vCPUs (AMD EPYC).", "single points in HSE06, DD-PBE0, HISS, with the search for lower states, in our DFT code, 4 runs (155 atoms): 33 to 41 s each on one H200.", "HSE06 saddle search and single point, in our DFT code, 2 runs (155 atoms): 27 to 36 s each on one H200.", "r²SCAN relaxation and single point, in our DFT code, 2 runs (155 atoms): 121 to 200 s each on 8 vCPUs (AMD EPYC).", "HSE06 relaxation and single point, in our DFT code, 2 runs (155 atoms): 20 to 21 s each on one H200.", "the whole cell's rough r²SCAN force constants, by finite differences, in our DFT code, 3 runs (155 atoms): 138 to 174 s each on one H200.", "the whole cell's rough r²SCAN force constants, by finite differences, in our DFT code, 3 runs (155 atoms): 150 to 156 s each on one H100.", "single points in r²SCAN, HSE06, DD-PBE0, HISS, with the search for lower states, in our DFT code, 5 runs (155 atoms): 37 to 51 s each on one H100."]}